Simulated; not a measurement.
{"material": "Pnma Ir₂Si(010) on P6₃/mmc MoS₂(0001)", "family": "metals on semiconductors and insulators", "design": {"substrate": "MoS2", "film": "Ir2Si", "fit": 1}, "method": "One abrupt interface between two stoichiometric slabs in vacuum, at 0 K, with the film strained to the substrate. Indices are on the axes of each space group's standard setting. Each crystal was relaxed beforehand in r²SCAN+rVV10 in VASP. The learned potential PET-MAD ranked its faces and endings, and with D3 chose the arrangement, and but for magnetic metals and some other magnets set the film's thinning and inner displacements and each slab's far face, which DFT holds as they are. r²SCAN+rVV10 in our DFT code (PAW, 480 eV, dipole correction) relaxed up to 6 Å on each side of the interface, and the same atoms of each slab alone, for up to three pairs of endings. The values are those of the pair with the highest work of separation less the cost of its two cuts, which is the potential's less what the bare slabs gain in DFT. Band edges are those of the unstrained bulk crystals in HSE06, plus any spin–orbit shift from r²SCAN in VASP, lined up by the atoms' potentials in each slab's middle, and followed to the interface along any field there.", "check_against_measurements": {"summary": "The barriers were compared with published measurements on 249 pairs, whatever face was measured and with a pair's two barriers related by its measured gap, and were 0.45 eV off for electrons and 0.53 for holes (root mean square), with the largest misses on wide gaps. Their differences between two substrates under one metal beat predicting none, though for electrons only narrowly without the gaps of over 5 eV, but those between two metals on one substrate didn't: they were 0.44 eV off against 0.38, though 70% of those measured at 0.2 eV or more had the right sign. The works were compared with those of 62 pairs, mostly from liquid drops on ceramics or glass and then raised by 28% (the median by which the solid metals' calculated surface energies exceed their liquids' measured surface tensions), and were 0.76 J/m² too high on average, most of all on nitrides, SiC and diamond, and their differences were worse than predicting none (1.04 against 0.54 J/m²). The dipole is unchecked. Where two metals' barriers were calculated to differ by 0.65 eV or more, the measured difference was typically a third of that, so a ranking of metals is the calculation's, and may not hold in real contacts. The 25 electron barriers that were calculated at 0.6 eV or less, with 1.5 eV or more for holes, were 0.5 eV too low on average. About a fifth of the library was added after this comparison: most of its magnets, ordered alloys and semimetals, every crystal of over 24 atoms, and those with Pr, Nd or a noble gas. Eleven electron barriers with those metals, seven of them Cr's, were then 0.77 eV off, or 0.43 without Cr on BN, which was 2.2 eV too low. Three more were stopped unfinished.", "properties": {"electron barrier": {"bar": "missed, with an error in a change of substrate of 0.63 eV, against a bar of 0.40 and 1.31 for predicting no change", "least_change_taken_as_resolved": "0.65 eV"}, "hole barrier": {"bar": "missed, with an error in a change of substrate of 0.80 eV, against a bar of 0.40 and 1.71 for predicting no change", "least_change_taken_as_resolved": "0.8 eV"}}, "failed": {"a barrier's change between two metals on one substrate": "an error of 0.44 eV, against a bar of 0.40 and 0.38 for predicting no change", "work of separation": "an error in a change of 1.04 J/m², against a bar of 0.45 and 0.54 for predicting no change"}}, "known_limit": "Against measurements of liquid metals on crystals with a gap, this method's works of separation did worse than predicting no change. They are those of ideal, clean faces, and can be many times the measured ones, above all on diamond, SiC and nitrides.", "warnings": ["Nothing tests how far the two crystals would react in time, or whether this interface could be grown. Other faces, endings or oxygen contents can give very different values."], "substrate": {"formula": "MoS2", "space_group": "P6_3/mmc", "lattice_lengths_A": [3.175, 3.175, 12.402], "face": "(0001)", "cells_in_the_ending": 1, "outer_planes_before_relaxing": "S, Mo at 1.6 Å", "on_the_relaxed_bare_face": "each element's outermost atom lies at a depth of 0.0 Å for S and 1.6 Å for Mo", "hse06_gap_eV": 1.45, "r2scan_rvv10_gap_without_spin_orbit_coupling_eV": 1.01, "spin_orbit_coupling_included": true, "bare_ionisation_energy_eV": 5.73, "bare_electron_affinity_eV": 4.29}, "film": {"formula": "Ir2Si", "space_group": "Pnma", "lattice_lengths_A": [5.265, 3.976, 7.646], "face": "(010)", "cells_in_the_ending": 1, "outer_planes_before_relaxing": "Ir₄Si₂, Ir₄Si₂ at 2.0 Å", "on_the_relaxed_bare_face": "each element's outermost atom lies at a depth of 0.0 Å for Si and 0.1 Å for Ir", "note": "The lattice lengths are the unstrained crystal's, and the bare levels the strained film's.", "bare_work_function_eV": 5.19}, "fit": "2 cells of Ir₂Si(010) on 10 of MoS₂(0001), with [100] along [1-100], in 87.3 Å² and 192 atoms; the film is strained by +4.5% and +3.8% in the plane and −3.8% along its normal", "values": {"electron_barrier_eV": 0.63, "hole_barrier_eV": 0.82, "work_of_separation_J_per_m2": 1.34, "shortest_distance_across_A": 2.27, "interface_dipole_eV": 0.27}, "standard_errors": {}, "definitions": {"electron_barrier_eV": "The substrate's conduction edge less the Fermi level.", "hole_barrier_eV": "The Fermi level less the substrate's valence edge.", "work_of_separation_J_per_m2": "The energy to part the interface into two relaxed slabs, with the film still strained.", "shortest_distance_across_A": "The shortest distance between an atom of the substrate and one of the film.", "interface_dipole_eV": "How far joining raises the film's levels against the substrate's, from where a common vacuum level puts them."}, "search": ["the learned potential PET-MAD, with D3's dispersion, relaxed 32 placings, and has a work of separation of 1.48 J/m² for this one", "MoS₂ ends, before relaxing and in one cell of its face, in S, Mo at 1.6 Å", "Ir₂Si ends, before relaxing and in one cell of its face, in Ir₄Si₂, Ir₄Si₂ at 2.0 Å"], "other_endings": [], "bonding": "shortest distance across 2.27 Å (Ir–S, the film's atom first); contacts within 1.17 times their covalent radii and 0.7 Å of both atoms' shortest: Ir–S 9.2 per nm² at 2.27–2.33 Å", "structure": {"cell_A": [[0.0, 5.499, 0.0], [-15.874, 0.0, 0.0], [0.0, 0.0, 48.0]], "symbols": "S Mo S S Mo S S Mo S S Mo S S Mo S S Mo S S Mo S S Mo S S Mo S S Mo S S Mo S S Mo S S Mo S S Mo S S Mo S S Mo S S Mo S S Mo S S Mo S S Mo S S Mo S S Mo S S Mo S S Mo S S Mo S S Mo S S Mo S S Mo S S Mo S S Mo S S Mo S S Mo S S Mo S S Mo S S Mo S S Mo S S Mo S S Mo S S Mo S S Mo S Ir Ir Ir Ir Si Si Ir Ir Ir Ir Si Si Ir Ir Ir Ir Si Si Ir Ir Ir Ir Si Si Ir Ir Ir Ir Si Si Ir Ir Ir Ir Si Si Ir Ir Ir Ir Si Si Ir Ir Ir Ir Si Si Ir Ir Ir Ir Si Si Ir Ir Ir Ir Si Si Ir Ir Ir Ir Si Si Ir Ir Ir Ir Si Si", "substrate_atoms": 120, "positions_from_the_learned_potential_A": [[-11.11, 0.92, 7.27], [-12.7, 1.83, 8.83], [-11.11, 0.92, 10.38], [-12.7, 1.83, 13.43], [-11.11, 0.92, 14.99], [-12.7, 1.83, 16.54], [-11.11, 0.92, 19.63], [-12.7, 1.83, 21.19], [-11.11, 0.92, 22.74], [-12.69, 1.82, 25.79], [-11.12, 0.94, 27.39], [-12.83, 1.79, 28.88], [-12.7, 3.67, 7.27], [-14.29, 4.58, 8.83], [-12.7, 3.67, 10.38], [-14.29, 4.58, 13.43], [-12.7, 3.67, 14.99], [-14.29, 4.58, 16.54], [-12.7, 3.67, 19.63], [-14.29, 4.58, 21.19], [-12.7, 3.67, 22.74], [-14.25, 4.58, 25.72], [-12.74, 3.66, 27.34], [-14.37, 4.54, 28.85], [-7.94, 0.92, 7.27], [-9.53, 1.83, 8.83], [-7.94, 0.92, 10.38], [-9.52, 1.83, 13.43], [-7.94, 0.92, 14.99], [-9.52, 1.83, 16.54], [-7.94, 0.92, 19.63], [-9.52, 1.83, 21.19], [-7.94, 0.92, 22.74], [-9.52, 1.85, 25.84], [-7.89, 0.91, 27.34], [-9.43, 1.86, 28.93], [-9.53, 3.67, 7.27], [-11.11, 4.58, 8.83], [-9.53, 3.67, 10.38], [-11.11, 4.58, 13.43], [-9.52, 3.67, 14.99], [-11.11, 4.58, 16.54], [-9.52, 3.67, 19.63], [-11.11, 4.58, 21.19], [-9.52, 3.67, 22.74], [-11.1, 4.6, 25.84], [-9.5, 3.69, 27.39], [-11.19, 4.61, 28.93], [-4.76, 0.92, 7.27], [-6.35, 1.83, 8.83], [-4.76, 0.92, 10.38], [-6.35, 1.83, 13.43], [-4.76, 0.92, 14.99], [-6.35, 1.83, 16.54], [-4.76, 0.92, 19.63], [-6.35, 1.83, 21.19], [-4.76, 0.92, 22.74], [-6.37, 1.83, 25.72], [-4.74, 0.92, 27.22], [-6.25, 1.79, 28.85], [-6.35, 3.67, 7.27], [-7.94, 4.58, 8.83], [-6.35, 3.67, 10.38], [-7.94, 4.58, 13.43], [-6.35, 3.67, 14.99], [-7.94, 4.58, 16.54], [-6.35, 3.67, 19.63], [-7.94, 4.58, 21.19], [-6.35, 3.67, 22.74], [-7.93, 4.57, 25.79], [-6.27, 3.65, 27.28], [-7.79, 4.54, 28.89], [-1.59, 0.92, 7.27], [-3.18, 1.83, 8.83], [-1.59, 0.92, 10.38], [-3.17, 1.83, 13.43], [-1.59, 0.92, 14.99], [-3.17, 1.83, 16.54], [-1.59, 0.92, 19.63], [-3.17, 1.83, 21.19], [-1.59, 0.92, 22.74], [-3.18, 1.85, 25.63], [-1.59, 0.94, 27.19], [-3.17, 1.87, 28.74], [-3.18, 3.67, 7.27], [-4.76, 4.58, 8.83], [-3.18, 3.67, 10.38], [-4.76, 4.58, 13.43], [-3.17, 3.67, 14.99], [-4.76, 4.58, 16.54], [-3.17, 3.67, 19.63], [-4.76, 4.58, 21.19], [-3.17, 3.67, 22.74], [-4.77, 4.58, 25.66], [-3.15, 3.69, 27.19], [-4.64, 4.62, 28.82], [-14.29, 0.92, 7.27], [-0.0, 1.83, 8.83], [-14.29, 0.92, 10.38], [-0.0, 1.83, 13.43], [-14.29, 0.92, 14.99], [-0.0, 1.83, 16.54], [-14.29, 0.92, 19.63], [-0.0, 1.83, 21.19], [-14.29, 0.92, 22.74], [-15.86, 1.83, 25.66], [-14.35, 0.9, 27.28], [-0.11, 1.87, 28.82], [-0.0, 3.67, 7.27], [-1.59, 4.58, 8.83], [-0.0, 3.67, 10.38], [-1.59, 4.58, 13.43], [-0.0, 3.67, 14.99], [-1.59, 4.58, 16.54], [-0.0, 3.67, 19.63], [-1.59, 4.58, 21.19], [-0.0, 3.67, 22.74], [-1.57, 4.6, 25.63], [-0.01, 3.67, 27.22], [-1.57, 4.62, 28.74], [-2.02, 3.94, 40.58], [-2.71, 1.19, 40.58], [-12.69, 3.19, 40.61], [-15.86, 0.44, 40.61], [-15.68, 2.91, 40.73], [-12.86, 0.16, 40.73], [-14.61, 4.13, 38.89], [-13.94, 1.38, 38.89], [-3.86, 5.02, 38.68], [-0.86, 2.27, 38.69], [-1.29, 5.32, 38.78], [-3.45, 2.57, 38.78], [-1.98, 3.97, 36.87], [-2.75, 1.22, 36.87], [-12.86, 3.11, 36.91], [-15.69, 0.36, 36.91], [-15.35, 2.88, 36.88], [-13.2, 0.12, 36.88], [-14.67, 4.16, 35.0], [-13.89, 1.42, 34.99], [-3.76, 5.0, 34.9], [-0.97, 2.26, 34.89], [-1.26, 5.27, 34.9], [-3.47, 2.52, 34.91], [-1.99, 3.98, 32.82], [-2.76, 1.23, 32.82], [-12.88, 3.19, 33.15], [-15.62, 0.41, 33.13], [-15.37, 2.86, 32.99], [-13.09, 0.11, 33.01], [-14.49, 4.26, 31.11], [-13.56, 1.5, 31.11], [-4.08, 4.84, 31.07], [-0.68, 2.09, 31.07], [-0.86, 5.18, 31.12], [-3.87, 2.43, 31.13], [-9.96, 3.94, 40.58], [-10.65, 1.19, 40.58], [-4.75, 3.19, 40.61], [-7.92, 0.44, 40.61], [-7.74, 2.91, 40.73], [-4.93, 0.16, 40.73], [-6.67, 4.13, 38.89], [-6.0, 1.38, 38.89], [-11.8, 5.02, 38.68], [-8.8, 2.27, 38.69], [-9.23, 5.32, 38.78], [-11.38, 2.57, 38.78], [-9.91, 3.97, 36.87], [-10.68, 1.22, 36.87], [-4.93, 3.11, 36.91], [-7.75, 0.36, 36.91], [-7.41, 2.88, 36.88], [-5.26, 0.12, 36.88], [-6.72, 4.17, 34.99], [-5.94, 1.4, 35.0], [-11.79, 4.97, 35.02], [-8.8, 2.22, 35.02], [-9.14, 5.29, 35.02], [-11.46, 2.54, 35.02], [-9.91, 3.91, 33.21], [-10.69, 1.16, 33.21], [-4.99, 3.15, 33.13], [-7.72, 0.44, 33.15], [-7.51, 2.86, 33.01], [-5.24, 0.12, 33.0], [-7.04, 4.24, 31.11], [-6.13, 1.51, 31.11], [-11.54, 4.84, 31.18], [-9.06, 2.09, 31.18], [-9.19, 5.24, 31.34], [-11.42, 2.5, 31.35]], "relaxed_positions_A": [[-11.11, 0.92, 7.27], [-12.7, 1.83, 8.83], [-11.11, 0.92, 10.38], [-12.7, 1.83, 13.43], [-11.11, 0.92, 14.99], [-12.7, 1.83, 16.54], [-11.11, 0.92, 19.63], [-12.7, 1.83, 21.19], [-11.11, 0.92, 22.74], [-12.68, 1.83, 25.84], [-11.12, 0.96, 27.45], [-12.86, 1.8, 28.91], [-12.7, 3.67, 7.27], [-14.29, 4.58, 8.83], [-12.7, 3.67, 10.38], [-14.29, 4.58, 13.43], [-12.7, 3.67, 14.99], [-14.29, 4.58, 16.54], [-12.7, 3.67, 19.63], [-14.29, 4.58, 21.19], [-12.7, 3.67, 22.74], [-14.24, 4.59, 25.75], [-12.74, 3.67, 27.37], [-14.38, 4.54, 28.9], [-7.94, 0.92, 7.27], [-9.53, 1.83, 8.83], [-7.94, 0.92, 10.38], [-9.52, 1.83, 13.43], [-7.94, 0.92, 14.99], [-9.52, 1.83, 16.54], [-7.94, 0.92, 19.63], [-9.52, 1.83, 21.19], [-7.94, 0.92, 22.74], [-9.53, 1.88, 25.9], [-7.88, 0.93, 27.37], [-9.42, 1.89, 29.0], [-9.53, 3.67, 7.27], [-11.11, 4.58, 8.83], [-9.53, 3.67, 10.38], [-11.11, 4.58, 13.43], [-9.52, 3.67, 14.99], [-11.11, 4.58, 16.54], [-9.52, 3.67, 19.63], [-11.11, 4.58, 21.19], [-9.52, 3.67, 22.74], [-11.09, 4.63, 25.9], [-9.5, 3.71, 27.45], [-11.2, 4.64, 29.0], [-4.76, 0.92, 7.27], [-6.35, 1.83, 8.83], [-4.76, 0.92, 10.38], [-6.35, 1.83, 13.43], [-4.76, 0.92, 14.99], [-6.35, 1.83, 16.54], [-4.76, 0.92, 19.63], [-6.35, 1.83, 21.19], [-4.76, 0.92, 22.74], [-6.38, 1.84, 25.75], [-4.74, 0.93, 27.23], [-6.24, 1.79, 28.9], [-6.35, 3.67, 7.27], [-7.94, 4.58, 8.83], [-6.35, 3.67, 10.38], [-7.94, 4.58, 13.43], [-6.35, 3.67, 14.99], [-7.94, 4.58, 16.54], [-6.35, 3.67, 19.63], [-7.94, 4.58, 21.19], [-6.35, 3.67, 22.74], [-7.94, 4.58, 25.84], [-6.27, 3.65, 27.31], [-7.76, 4.55, 28.91], [-1.59, 0.92, 7.27], [-3.18, 1.83, 8.83], [-1.59, 0.92, 10.38], [-3.17, 1.83, 13.43], [-1.59, 0.92, 14.99], [-3.17, 1.83, 16.54], [-1.59, 0.92, 19.63], [-3.17, 1.83, 21.19], [-1.59, 0.92, 22.74], [-3.18, 1.86, 25.64], [-1.6, 0.94, 27.2], [-3.17, 1.88, 28.74], [-3.18, 3.67, 7.27], [-4.76, 4.58, 8.83], [-3.18, 3.67, 10.38], [-4.76, 4.58, 13.43], [-3.17, 3.67, 14.99], [-4.76, 4.58, 16.54], [-3.17, 3.67, 19.63], [-4.76, 4.58, 21.19], [-3.17, 3.67, 22.74], [-4.77, 4.59, 25.69], [-3.14, 3.69, 27.2], [-4.61, 4.64, 28.86], [-14.29, 0.92, 7.27], [-0.0, 1.83, 8.83], [-14.29, 0.92, 10.38], [0.0, 1.83, 13.43], [-14.29, 0.92, 14.99], [0.0, 1.83, 16.54], [-14.29, 0.92, 19.63], [0.0, 1.83, 21.19], [-14.29, 0.92, 22.74], [-15.85, 1.84, 25.69], [-14.35, 0.91, 27.31], [-0.13, 1.89, 28.86], [-0.0, 3.67, 7.27], [-1.59, 4.58, 8.83], [-0.0, 3.67, 10.38], [-1.59, 4.58, 13.43], [0.0, 3.67, 14.99], [-1.59, 4.58, 16.54], [0.0, 3.67, 19.63], [-1.59, 4.58, 21.19], [0.0, 3.67, 22.74], [-1.56, 4.61, 25.64], [-0.01, 3.68, 27.23], [-1.58, 4.63, 28.74], [-2.02, 3.92, 40.67], [-2.72, 1.17, 40.67], [-12.69, 3.17, 40.7], [-15.86, 0.42, 40.7], [-15.68, 2.88, 40.82], [-12.87, 0.13, 40.82], [-14.61, 4.11, 38.98], [-13.94, 1.35, 38.98], [-3.87, 5.0, 38.77], [-0.87, 2.25, 38.78], [-1.29, 5.3, 38.88], [-3.45, 2.55, 38.87], [-1.98, 3.95, 36.96], [-2.75, 1.2, 36.96], [-12.87, 3.08, 37.0], [-15.69, 0.33, 37.0], [-15.35, 2.85, 36.97], [-13.2, 0.09, 36.97], [-14.69, 4.12, 35.1], [-13.88, 1.4, 35.07], [-3.74, 4.98, 34.99], [-0.99, 2.24, 34.98], [-1.29, 5.23, 35.0], [-3.44, 2.49, 35.0], [-1.99, 3.93, 32.87], [-2.75, 1.18, 32.87], [-12.93, 3.21, 33.22], [-15.69, 0.36, 33.28], [-15.33, 2.79, 33.1], [-13.16, 0.11, 33.07], [-14.49, 4.26, 31.14], [-13.44, 1.53, 31.12], [-4.17, 4.81, 31.14], [-0.57, 2.06, 31.14], [-0.83, 5.18, 31.25], [-3.92, 2.43, 31.26], [-9.96, 3.92, 40.67], [-10.66, 1.17, 40.67], [-4.75, 3.17, 40.7], [-7.93, 0.42, 40.7], [-7.74, 2.88, 40.82], [-4.93, 0.13, 40.82], [-6.67, 4.11, 38.98], [-6.01, 1.35, 38.98], [-11.81, 5.0, 38.77], [-8.81, 2.25, 38.78], [-9.23, 5.3, 38.88], [-11.39, 2.55, 38.87], [-9.92, 3.95, 36.96], [-10.69, 1.2, 36.96], [-4.93, 3.08, 37.0], [-7.76, 0.33, 37.0], [-7.42, 2.85, 36.97], [-5.27, 0.09, 36.97], [-6.74, 4.15, 35.07], [-5.92, 1.37, 35.11], [-11.78, 4.94, 35.11], [-8.83, 2.19, 35.1], [-9.16, 5.29, 35.09], [-11.45, 2.54, 35.09], [-9.9, 3.87, 33.28], [-10.72, 1.12, 33.28], [-4.93, 3.11, 33.28], [-7.68, 0.46, 33.22], [-7.45, 2.86, 33.07], [-5.28, 0.04, 33.1], [-7.18, 4.28, 31.12], [-6.13, 1.51, 31.14], [-11.58, 4.86, 31.25], [-9.04, 2.11, 31.25], [-9.26, 5.3, 31.47], [-11.36, 2.55, 31.47]], "largest_force_eV_per_A": 0.079}, "run_times": ["structure search with the learned potential PET-MAD and D3 (192 atoms): 321 s on 16 vCPUs (AMD EPYC).", "r²SCAN+rVV10 potentials and edges of a bulk crystal in our DFT code (6 atoms): 5 s on 16 vCPUs (Intel Xeon).", "HSE06 band edges of a bulk crystal in our DFT code (6 atoms): 6 s on 16 vCPUs (AMD EPYC).", "r²SCAN+rVV10 relaxation of a slab in our DFT code, 3 runs (72 to 192 atoms): 85 to 1,077 s each on 16 vCPUs (AMD EPYC, Intel Xeon).", "r²SCAN+rVV10 single point of a slab in our DFT code (192 atoms): 126 s on 60 vCPUs (AMD EPYC).", "r²SCAN+rVV10 single point of a slab in our DFT code, 2 runs (72 to 120 atoms): 83 to 156 s each on 16 vCPUs (Intel Xeon)."]}